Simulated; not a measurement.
{"formula": "ZrNi2Zn", "space_group": "P6_3/mmc", "property": "plasma frequency and Fermi velocity", "method": {"name": "r²SCAN", "program": "The DFT code and BoltzTraP2 26.3.1", "known_error": "In our tests on 28 metals, its plasma frequencies missed the measured ones by 13% in the median and were mostly too high, most of all in the magnets Fe and FeSn, at 1.7 and 2.6 times the measured."}, "notes": ["BoltzTraP2 interpolated the bands from 918 irreducible k-points. The sums over the Fermi surface are at 300 K, without spin–orbit coupling. The plasma frequency is Drude's, unscreened. All electrons are taken to have one mean free path λ, which isn't calculated. Correlations that make electrons heavier are left out."], "caution": "The crystal's structure or ground state is in some doubt; see the notes after the results.", "values": {"plasma_frequency_eV": 4.48, "rms_fermi_velocity_1e5_m_per_s": 4.34, "resistivity_times_mean_free_path_1e-16_ohm_m2": 11.3, "lowest_plasma_frequency_eV": 4.41, "highest_plasma_frequency_eV": 4.52, "resistivity_times_mean_free_path_along_best_axis_1e-16_ohm_m2": 11.1, "resistivity_times_mean_free_path_along_worst_axis_1e-16_ohm_m2": 11.8}, "structure": {"cell": {"a": 4.065, "c": 7.974}, "sites": [["Zr", "2c", "1/3", "2/3", 0.25], ["Ni", "4f", "1/3", "2/3", 0.5858], ["Zn", "2a", 0, 0, 0]], "relaxed_in": "r²SCAN", "starting_structure": "a guess, made by putting other elements into another crystal's structure, and relaxing or resizing it with learned potentials"}, "ground_state": {"method": "r²SCAN", "program": "dft", "energy_above_hull_meV_per_atom": 0, "magnetic_order": "none"}, "notes_on_the_results": {"notes": ["The plasma frequency is 4.52 eV in the ab plane and 4.41 along c, with a root mean square of 4.48. On their own k-mesh, these sums have 0.58 states per eV and atom at the Fermi level.", "The resistivity times λ is 11.1 × 10⁻¹⁶ Ω m² in the ab plane and 11.8 along c, with a harmonic mean of 11.3.", "The remaining notes are on the crystal's structure and ground state.", "Learned potentials relaxed some other structures of this formula and put them higher, and DFT didn't calculate them, so one may still be lower."]}, "run_times": {"this_property": ["r²SCAN single point with band energies, 2 runs (8 atoms, 500 k-points): 10 s (bands at 76 k-points) and 19 s (bands at 150 k-points) on 4 vCPUs (AMD EPYC).", "r²SCAN single point with band energies, 5 runs (8 atoms, 500 k-points): from 8 s (bands at 392 k-points) to 11 s (bands at 320 k-points) on 16 vCPUs (AMD EPYC), summing to 50 s.", "BoltzTraP2, band interpolation and Boltzmann transport, 4 runs (8 atoms, 4 bands): from 4 s (150 irreducible k-points) to 9 s (918 irreducible k-points) on 4 vCPUs, summing to 23 s.", "Together these used 17 vCPU-minutes."]}}